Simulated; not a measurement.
{"formula": "Ba4GdPd3O12", "space_group": "C2/m", "property": "orbital make-up of the electronic states", "method": {"name": "r²SCAN, with Löwdin's projections of the states", "program": "our DFT code", "known_error": "In our tests on 61 crystals, our DFT code and VASP agreed within 0.05 eV on a centre and 1 point on a share nine times in ten, but another choice of orbitals often changes a share by 10 to 60% of itself, and typically moves a centre by 0.1 eV, or by 0.3 for an early metal's d and 0.7 for a metal's p."}, "notes": ["Our DFT code projects the states on free atoms' orbitals, made orthogonal by Löwdin's method, and our own script averages over energy, so counts and shares are approximate.", "A shell's centre is the mean energy of the middle 80% of its filled states, over all its element's atoms, and its marks are the means around their 10% and 90% points. Its count includes its share of the bonds, so a formally empty shell has one too.", "What a shell has below the lowest energy that is counted, as in the 2s bands of N, O and F, is left out, so its count can be short.", "r²SCAN puts Gd's filled 4f states about 3 eV too high, and its empty ones too low.", "Energies are from the Fermi level, and states are counted down to −12 eV, or −17 for Ba 5p. A shell may have gaps between its marks, so its centre is a mean and needn't be a level. Weight in a distant band can pull a mark far out, and the centre too.", "Densities of states are of both spins, and are converged to about 5%, except beside narrow peaks and in dips. Those at the Fermi level are averaged over about 0.1 eV, so beside a steep edge they take in its tail.", "The rest of the states lies in shells that aren't named, such as most elements' outer s, or in no orbital, as between the atoms. Most metals' empty p shells aren't projected on, so their neighbours' counts and shares take in part of that weight.", "The empty d shell of Ba is projected on for the shares, and not for the counts.", "The d shells of Ba and Gd are wide enough to take in part of the neighbours' states, so their weight in the filled states and at the Fermi level can be too high.", "These states are calculated without spin–orbit coupling, which would split Ba 5p and Gd 4f.", "The remaining notes are on the crystal's structure and ground state.", "Without a U, r²SCAN can turn an insulating oxide or halide with moments into a metal.", "r²SCAN can choose the wrong magnetic order in a metal."], "caution": "The crystal's structure or ground state is in some doubt; see the notes after the results.", "values": {"filled_shells": {"Ba 5p": {"electrons_per_atom": 5.9, "centre_eV": -11.03, "lower_mark_eV": -11.3, "upper_mark_eV": -10.3}, "Gd 5d": {"electrons_per_atom": 1.4, "centre_eV": -2.71, "lower_mark_eV": -6.8, "upper_mark_eV": -1.0}, "Gd 4f": {"electrons_per_atom": 7.1, "centre_eV": -2.09, "lower_mark_eV": -2.6, "upper_mark_eV": -1.2}, "Pd 4d": {"electrons_per_atom": 7.8, "centre_eV": -3.96, "lower_mark_eV": -5.8, "upper_mark_eV": -0.5}, "O 2p": {"electrons_per_atom": 5.0, "centre_eV": -2.28, "lower_mark_eV": -5.2, "upper_mark_eV": -0.5}}, "states_at_the_fermi_level_per_eV_per_atom": 0.41, "mean_states_per_eV_per_atom_in_ranges_from_the_fermi_level": {"−1.5 to 0 eV": 1.05, "−0.3 to 0 eV": 0.87, "0 to 0.3 eV": 0.16, "0 to 1.5 eV": 0.033}, "shares_at_the_fermi_level_percent": {"O 2p": 63, "Pd 4d": 28, "Ba 5d": 3, "Gd 4f": 2, "the rest": 3}, "states_at_the_fermi_level_per_eV_per_atom_of_its_element": {"Ba 5d": 0.064, "Gd 5d": 0.021, "Gd 4f": 0.16, "Pd 4d": 0.79, "O 2p": 0.44}}, "structure": {"cell": {"a": 10.178, "b": 5.858, "c": 10.835, "beta": 112.49}, "sites": [["Ba", "4i", 0.1301, 0, 0.3804], ["Ba", "4i", 0.2756, 0, 0.8581], ["Gd", "2a", 0, 0, 0], ["Pd", "2d", 0, 0.5, 0.5], ["Pd", "4i", 0.4294, 0, 0.2368], ["O", "4i", 0.2366, 0, 0.1001], ["O", "4i", 0.378, 0, 0.6076], ["O", "8j", 0.0117, 0.2592, 0.8555], ["O", "8j", 0.1144, 0.2751, 0.6402]], "relaxed_in": "r²SCAN", "starting_structure": "a guess, made by putting other elements into another crystal's structure, and relaxing or resizing it with learned potentials"}, "ground_state": {"method": "r²SCAN", "program": "our DFT code", "energy_above_hull_meV_per_atom": 4, "magnetic_order": "ferromagnetic"}, "notes_on_the_results": {"notes": ["Within 1.5 eV of the Fermi level the density of states, per eV and atom and averaged over about 0.1 eV, is highest (1.37) at −0.85 eV. It stays above half of that from −2.53 to −0.08 eV, which reaches beyond those 1.5 eV. Within 1.5 eV of the Fermi level it is lowest (0.000) at +1.15 eV.", "The remaining notes are on the crystal's structure and ground state.", "The ground state's Fermi level lies about 0.2 eV below a gap of about 2.0 eV, with 1 hole between them for every 20 atoms. A functional without exact exchange, or a high symmetry, can spread out a carrier that the real crystal traps."]}, "run_times": {"this_property": ["Our DFT code, r²SCAN single point with density of states, 2 runs (20 atoms, 7×7×7 k-mesh, 14×14×14 k-mesh for the density of states, spin-polarised): 5.7 to 14 min each on 16 vCPUs.", "Of these, the runs added for the analysis of the shells (methods run: r²SCAN) used 3.8 vCPU-hours.", "Of these, the runs added for the analysis of the Fermi level (methods run: r²SCAN) used 91 vCPU-minutes.", "A calculation may also rest on runs that weren't added for it."]}}